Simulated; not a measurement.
{"formula": "VMo11", "space_group": "Immm", "property": "Bader charges", "method": {"name": "r²SCAN, with Bader's analysis of the density", "program": "our DFT code", "known_error": "In our tests on over 100 crystals, our DFT code's and VASP's mean charges of an element differed by 0.01 e in the median, and by about 0.3 e at most, in perchlorates, where our DFT code's match a calculation with all the electrons."}, "notes": ["Sites are numbered by element in the order of the structure's list, and are given only where an element's atoms differ by 0.05 e or more.", "A Bader charge is not an oxidation state: in a salt it's usually smaller, and in an alloy it also counts how the atoms share the space.", "Our own script averages the atoms' charges, and gives any maximum of the density on a bond between two like atoms of a non-metal or metalloid to those atoms.", "Electrons between the atoms, as in an electride, count as an atom's unless the density has a maximum there."], "structure": {"cell": {"a": 4.436, "b": 6.277, "c": 13.305}, "sites": [["V", "2a", 0, 0, 0], ["Mo", "2d", 0.5, 0, 0.5], ["Mo", "4h", 0, 0.2521, 0.5], ["Mo", "4i", 0, 0, 0.3333], ["Mo", "4j", 0.5, 0, 0.1656], ["Mo", "8l", 0, 0.2488, 0.1658]], "relaxed_in": "r²SCAN", "starting_structure": "a guess, made by putting other elements into another crystal's structure, and relaxing or resizing it with learned potentials"}, "values": {"mean_charges_e": {"V": 0.76, "Mo": -0.07}, "charges_of_unlike_sites_e": {"Mo1": -0.05, "Mo2": -0.14, "Mo3": -0.01, "Mo4": -0.05, "Mo5": -0.08}, "mean_basin_volumes_Å3": {"V": 10.8, "Mo": 15.9}}, "ground_state": {"method": "r²SCAN", "program": "our DFT code", "energy_above_hull_meV_per_atom": 0, "magnetic_order": "none"}, "run_times": {"this_property": ["Our DFT code, r²SCAN single point with Bader charges (12 atoms, 480 k-points): 65 s on 4 vCPUs (AMD EPYC)."]}}